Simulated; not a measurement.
{"material": "F-43m ZnS(110) on P2₁/c Ba₂TiO₄(10-1)", "family": "junctions of semiconductors and insulators", "design": {"substrate": "Ba2TiO4", "film": "ZnS", "fit": 1}, "method": "One abrupt interface between two stoichiometric slabs in vacuum, at 0 K, with the film strained to the substrate. Indices are on the axes of each space group's standard setting. Each crystal was relaxed beforehand in r²SCAN+rVV10 in VASP. The learned potential PET-MAD ranked its faces and endings, and with D3 chose the arrangement, and but for magnetic metals and some other magnets set the film's thinning and inner displacements and each slab's far face, which DFT holds as they are. r²SCAN+rVV10 in our DFT code (PAW, 480 eV, dipole correction) relaxed up to 6 Å on each side of the interface, and the same atoms of each slab alone, for up to three pairs of endings. The values are those of the pair with the highest work of separation less the cost of its two cuts, which is the potential's less what the bare slabs gain in DFT. Band edges are those of the unstrained bulk crystals in HSE06, plus any spin–orbit shift from r²SCAN in VASP, lined up by the atoms' potentials in each slab's middle, and followed to the interface along any field there.", "check_against_measurements": {"summary": "The valence offsets were compared with published measurements on 103 pairs, whatever face was measured, and the conduction offsets on 40, many of them derived from measured gaps. They were 0.91 and 0.93 eV off (root mean square). Half of the valence offsets were within 0.38 eV, but 19 missed by over 1 eV, and the worst by 3.9 eV. Sorted afterwards, those with a face that is said to be made neutral by a partly filled plane, or with a warning of a field, did no better than predicting no change, and those with a gap of over 6 eV were about 1.2 eV off. The work and the dipole are unchecked. About a fifth of the library was added after this comparison: most of its magnets, ordered alloys and semimetals, every crystal of over 24 atoms, and those with Pr, Nd or a noble gas.", "properties": {"valence offset": {"bar": "missed, with a mean error in a change of 0.92 eV, against a bar of 0.35 and 1.76 for predicting no change", "least_change_taken_as_resolved": "0.95 eV"}, "conduction offset": {"bar": "missed, with a mean error in a change of 0.70 eV, against a bar of 0.35 and 1.42 for predicting no change", "least_change_taken_as_resolved": "0.95 eV"}}}, "known_limit": "Our DFT code often warns that a k-mesh, which is shifted off Γ, lacks the crystal's symmetry. For 107 bulk crystals with that warning, the HSE06 gaps were within 0.1 eV of VASP's. Its effect on the slabs is untested.", "warnings": ["Only those faces of Ba₂TiO₄ that have small cells were tried, so it may have one of lower energy.", "Nothing tests how far the two crystals would react in time, or whether this interface could be grown. Other faces, endings or oxygen contents can give very different values."], "caution": "Some of these results are doubtful; see the notes after them.", "substrate": {"formula": "Ba2TiO4", "space_group": "P2_1/c", "lattice_lengths_A": [6.095, 7.654, 11.82], "face": "(10-1)", "cells_in_the_ending": 1, "outer_planes_before_relaxing": "O₂, O₂ at 1.2 Å, Ba₄Ti₂ at 1.5 Å, O₂ at 1.8 Å (the cut goes through a plane of O₄, and leaves it partly filled, with O₂)", "on_the_relaxed_bare_face": "each element's outermost atom lies at a depth of 0.0 Å for O, 0.5 Å for Ba and 1.2 Å for Ti", "hse06_gap_eV": 5.76, "r2scan_rvv10_gap_without_spin_orbit_coupling_eV": 4.77, "spin_orbit_coupling_included": true, "bare_ionisation_energy_eV": 6.06, "bare_electron_affinity_eV": 0.3}, "film": {"formula": "ZnS", "space_group": "F-43m", "lattice_lengths_A": [5.37, 5.37, 5.37], "face": "(110)", "cells_in_the_ending": 1, "outer_planes_before_relaxing": "ZnS, ZnS at 1.9 Å", "on_the_relaxed_bare_face": "each element's outermost atom lies at a depth of 0.0 Å for S and 0.6 Å for Zn", "note": "The lattice lengths are the unstrained crystal's, and the bare levels the strained film's.", "hse06_gap_eV": 3.4, "r2scan_rvv10_gap_without_spin_orbit_coupling_eV": 2.7, "spin_orbit_coupling_included": true, "bare_ionisation_energy_eV": 6.77, "bare_electron_affinity_eV": 3.37}, "fit": "4 cells of ZnS(110) on 1 of Ba₂TiO₄(10-1), with [1-10] along [010], in 80.3 Å² and 164 atoms; the film is strained by +0.8% and −2.3% in the plane and +1.0% along its normal", "values": {"valence_offset_eV": 0.84, "conduction_offset_eV": -1.52, "work_of_separation_J_per_m2": 0.83, "shortest_distance_across_A": 1.93, "interface_dipole_eV": 1.55, "alignment": "straddling (type I), with the lower conduction edge in ZnS and the higher valence edge in ZnS"}, "standard_errors": {}, "definitions": {"valence_offset_eV": "The film's valence edge less the substrate's.", "conduction_offset_eV": "The film's conduction edge less the substrate's.", "work_of_separation_J_per_m2": "The energy to part the interface into two relaxed slabs, with the film still strained.", "shortest_distance_across_A": "The shortest distance between an atom of the substrate and one of the film.", "interface_dipole_eV": "How far joining raises the film's levels against the substrate's, from where a common vacuum level puts them."}, "search": ["the learned potential PET-MAD, with D3's dispersion, relaxed 32 placings, and has a work of separation of 0.84 J/m² for this one", "Ba₂TiO₄ ends, before relaxing and in one cell of its face, in O₂, O₂ at 1.2 Å, Ba₄Ti₂ at 1.5 Å, O₂ at 1.8 Å (the cut goes through a plane of O₄, and leaves it partly filled, with O₂)", "ZnS ends, before relaxing and in one cell of its face, in ZnS, ZnS at 1.9 Å"], "other_endings": [], "bonding": "shortest distance across 1.93 Å (Zn–O, the film's atom first); contacts within 1.17 times their covalent radii and 0.7 Å of both atoms' shortest: Zn–O 2.5 per nm² at 1.93 Å, S–Ba 3.7 per nm² at 3.14–3.31 Å, Zn–Ba 1.2 per nm² at 3.82 Å", "structure": {"cell_A": [[7.654, 0.0, 0.0], [0.0, 10.497, 0.0], [0.0, 0.0, 50.4]], "symbols": "O O O O Ba Ba Ti Ti Ba Ba O O O O O O O O Ba Ba Ti Ti Ba Ba O O O O O O O O Ba Ba Ti Ti Ba Ba O O O O O O O O Ba Ba Ti Ti Ba Ba O O O O O O O O Ba Ba Ti Ti Ba Ba O O O O O O O O Ba Ba Ti Ti Ba Ba O O O O Zn S Zn S Zn S Zn S Zn S Zn S Zn S Zn S Zn S Zn S Zn S Zn S Zn S Zn S Zn S Zn S Zn S Zn S Zn S Zn S Zn S Zn S Zn S Zn S Zn S Zn S Zn S Zn S Zn S Zn S Zn S Zn S Zn S Zn S Zn S Zn S Zn S Zn S Zn S Zn S", "substrate_atoms": 84, "positions_from_the_learned_potential_A": [[0.94, 0.41, 6.83], [4.83, 2.4, 6.94], [5.27, 5.27, 7.95], [3.7, 9.78, 7.55], [3.8, 7.31, 8.24], [6.05, 0.28, 7.77], [5.72, 3.52, 8.03], [1.97, 10.09, 8.04], [2.19, 2.6, 7.31], [0.02, 6.22, 8.48], [7.55, 3.46, 7.98], [1.31, 8.5, 8.61], [1.93, 0.83, 9.41], [5.3, 2.92, 9.7], [2.4, 5.77, 9.67], [5.89, 7.61, 9.73], [6.22, 10.44, 10.58], [7.56, 5.06, 10.89], [0.02, 2.29, 10.87], [4.98, 5.15, 11.04], [5.53, 8.81, 11.05], [1.67, 5.25, 11.24], [1.2, 8.9, 11.24], [3.81, 1.31, 11.25], [3.76, 8.92, 11.25], [2.44, 3.67, 11.68], [2.03, 6.48, 12.53], [6.31, 8.31, 12.63], [1.34, 0.73, 12.67], [5.62, 2.57, 12.77], [5.21, 5.36, 13.71], [3.91, 0.06, 13.96], [3.83, 7.77, 14.03], [6.45, 0.15, 14.07], [5.97, 3.74, 14.11], [2.14, 0.24, 14.23], [2.62, 3.82, 14.27], [0.0, 6.7, 14.32], [0.08, 3.91, 14.38], [1.38, 9.12, 14.64], [1.79, 1.41, 15.58], [5.17, 3.25, 15.68], [2.49, 6.16, 15.71], [5.86, 8.0, 15.81], [6.27, 0.29, 16.75], [7.57, 5.49, 17.01], [7.65, 2.7, 17.07], [5.03, 5.58, 17.11], [5.51, 9.17, 17.15], [1.69, 5.67, 17.27], [1.21, 9.25, 17.32], [3.82, 1.64, 17.36], [3.74, 9.34, 17.42], [2.44, 4.05, 17.68], [2.03, 6.84, 18.62], [6.31, 8.68, 18.72], [1.34, 1.09, 18.75], [5.62, 2.93, 18.85], [5.27, 5.69, 19.83], [3.89, 0.54, 20.04], [3.82, 8.15, 20.08], [6.44, 0.44, 20.26], [6.04, 4.07, 20.19], [2.12, 0.58, 20.32], [2.69, 4.13, 20.33], [0.02, 7.05, 20.36], [0.16, 4.2, 20.36], [1.42, 9.43, 20.66], [1.72, 1.67, 21.74], [5.38, 3.54, 21.82], [2.49, 6.4, 21.61], [5.82, 8.57, 21.79], [6.37, 0.6, 23.01], [7.64, 5.89, 22.86], [0.04, 3.04, 23.11], [5.09, 6.2, 23.12], [5.46, 9.53, 23.31], [1.76, 5.91, 23.19], [1.26, 9.36, 23.41], [3.89, 2.04, 23.27], [3.71, 9.96, 23.21], [2.38, 4.21, 23.32], [2.5, 7.25, 24.23], [6.13, 8.35, 24.57], [0.73, 4.19, 43.02], [2.64, 3.15, 43.57], [6.47, 7.2, 41.6], [0.73, 5.88, 41.5], [0.73, 4.56, 39.58], [6.47, 3.23, 39.63], [2.64, 1.94, 37.69], [0.73, 5.88, 37.69], [0.73, 4.57, 35.78], [2.64, 3.25, 35.78], [6.47, 7.19, 33.86], [0.73, 5.88, 33.86], [0.73, 4.57, 31.94], [6.47, 3.25, 31.94], [6.48, 7.23, 30.01], [0.73, 5.91, 30.04], [0.69, 4.67, 28.08], [6.48, 3.26, 28.28], [6.41, 7.18, 26.09], [0.56, 5.67, 26.08], [0.73, 9.44, 43.02], [2.64, 8.4, 43.57], [6.47, 1.95, 41.6], [0.73, 0.63, 41.5], [0.73, 9.8, 39.58], [6.47, 8.48, 39.63], [2.64, 7.19, 37.69], [0.73, 0.63, 37.69], [0.73, 9.81, 35.78], [2.64, 8.5, 35.78], [6.47, 1.94, 33.86], [0.73, 0.63, 33.86], [0.73, 9.81, 31.94], [6.47, 8.5, 31.94], [6.47, 1.86, 30.11], [0.74, 0.57, 29.97], [0.76, 9.74, 28.02], [6.48, 8.49, 28.04], [6.48, 1.61, 26.8], [0.78, 0.71, 26.07], [4.55, 4.19, 43.02], [6.47, 3.15, 43.57], [2.64, 7.2, 41.6], [4.56, 5.88, 41.5], [4.56, 4.56, 39.58], [2.64, 3.23, 39.63], [6.47, 1.94, 37.69], [4.56, 5.88, 37.69], [4.56, 4.57, 35.78], [6.47, 3.25, 35.78], [2.64, 7.19, 33.86], [4.56, 5.88, 33.86], [4.56, 4.57, 31.94], [2.64, 3.25, 31.94], [2.64, 7.24, 29.98], [4.56, 5.92, 30.04], [4.6, 4.62, 28.13], [2.63, 3.36, 28.26], [2.6, 6.79, 26.11], [4.61, 5.63, 26.13], [4.55, 9.44, 43.02], [6.47, 8.4, 43.57], [2.64, 1.95, 41.6], [4.56, 0.63, 41.5], [4.56, 9.8, 39.58], [2.64, 8.48, 39.63], [6.47, 7.19, 37.69], [4.56, 0.63, 37.69], [4.56, 9.81, 35.78], [6.47, 8.5, 35.78], [2.64, 1.94, 33.86], [4.56, 0.63, 33.86], [4.56, 9.81, 31.94], [2.64, 8.5, 31.94], [2.64, 1.91, 30.09], [4.54, 0.57, 29.98], [4.53, 9.72, 28.04], [2.64, 8.39, 27.93], [2.68, 1.67, 26.84], [4.57, 0.65, 26.14]], "relaxed_positions_A": [[0.94, 0.41, 6.83], [4.83, 2.4, 6.94], [5.27, 5.27, 7.95], [3.7, 9.78, 7.55], [3.8, 7.31, 8.24], [6.05, 0.28, 7.77], [5.72, 3.52, 8.03], [1.97, 10.09, 8.04], [2.19, 2.6, 7.31], [0.02, 6.22, 8.48], [7.55, 3.46, 7.98], [1.31, 8.5, 8.61], [1.93, 0.83, 9.41], [5.3, 2.92, 9.7], [2.4, 5.77, 9.67], [5.89, 7.61, 9.73], [6.22, 10.44, 10.58], [7.56, 5.06, 10.89], [0.02, 2.29, 10.87], [4.98, 5.15, 11.04], [5.53, 8.81, 11.05], [1.67, 5.25, 11.24], [1.2, 8.9, 11.24], [3.81, 1.31, 11.25], [3.76, 8.92, 11.25], [2.44, 3.67, 11.68], [2.03, 6.48, 12.53], [6.31, 8.31, 12.63], [1.34, 0.73, 12.67], [5.62, 2.57, 12.77], [5.21, 5.36, 13.71], [3.91, 0.06, 13.96], [3.83, 7.77, 14.03], [6.45, 0.15, 14.07], [5.97, 3.74, 14.11], [2.14, 0.24, 14.23], [2.62, 3.82, 14.27], [0.0, 6.7, 14.32], [0.08, 3.91, 14.38], [1.38, 9.12, 14.64], [1.79, 1.41, 15.58], [5.17, 3.25, 15.68], [2.49, 6.16, 15.71], [5.86, 8.0, 15.81], [6.27, 0.29, 16.75], [7.57, 5.49, 17.01], [7.65, 2.7, 17.07], [5.03, 5.58, 17.11], [5.51, 9.17, 17.15], [1.69, 5.67, 17.27], [1.21, 9.25, 17.32], [3.82, 1.64, 17.36], [3.74, 9.34, 17.42], [2.44, 4.05, 17.68], [2.03, 6.84, 18.62], [6.31, 8.68, 18.72], [1.34, 1.09, 18.75], [5.62, 2.93, 18.85], [5.26, 5.69, 19.85], [3.88, 0.56, 20.08], [3.83, 8.16, 20.08], [6.45, 0.43, 20.25], [6.03, 4.07, 20.2], [2.1, 0.58, 20.33], [2.67, 4.14, 20.33], [0.02, 7.04, 20.34], [0.14, 4.2, 20.37], [1.42, 9.42, 20.63], [1.67, 1.64, 21.75], [5.37, 3.55, 21.84], [2.49, 6.43, 21.6], [5.85, 8.55, 21.78], [6.35, 0.59, 22.99], [7.65, 5.92, 22.87], [0.01, 3.05, 23.13], [5.09, 6.2, 23.08], [5.47, 9.51, 23.3], [1.77, 5.91, 23.18], [1.25, 9.31, 23.38], [3.86, 1.98, 23.2], [3.72, 9.9, 23.16], [2.37, 4.2, 23.25], [2.53, 7.24, 24.23], [6.17, 8.34, 24.56], [0.73, 4.18, 43.03], [2.65, 3.15, 43.59], [6.48, 7.19, 41.62], [0.74, 5.87, 41.52], [0.74, 4.55, 39.6], [6.48, 3.23, 39.65], [2.65, 1.94, 37.71], [0.74, 5.87, 37.71], [0.74, 4.56, 35.79], [2.65, 3.25, 35.79], [6.48, 7.18, 33.87], [0.74, 5.87, 33.87], [0.74, 4.56, 31.96], [6.48, 3.25, 31.96], [6.48, 7.23, 30.01], [0.74, 5.91, 30.06], [0.69, 4.66, 28.11], [6.49, 3.25, 28.29], [6.44, 7.19, 26.08], [0.58, 5.67, 26.1], [0.73, 9.43, 43.03], [2.65, 8.4, 43.59], [6.48, 1.95, 41.62], [0.74, 0.63, 41.52], [0.74, 9.8, 39.6], [6.48, 8.48, 39.65], [2.65, 7.18, 37.71], [0.74, 0.62, 37.71], [0.74, 9.81, 35.79], [2.65, 8.5, 35.79], [6.48, 1.94, 33.87], [0.74, 0.62, 33.87], [0.74, 9.81, 31.96], [6.48, 8.5, 31.96], [6.47, 1.85, 30.13], [0.75, 0.56, 29.98], [0.77, 9.74, 28.02], [6.49, 8.49, 28.05], [6.5, 1.62, 26.78], [0.79, 0.7, 26.06], [4.56, 4.18, 43.03], [6.47, 3.15, 43.59], [2.65, 7.19, 41.62], [4.56, 5.87, 41.52], [4.56, 4.55, 39.6], [2.65, 3.23, 39.65], [6.48, 1.94, 37.71], [4.56, 5.87, 37.71], [4.56, 4.56, 35.79], [6.48, 3.25, 35.79], [2.65, 7.18, 33.87], [4.56, 5.87, 33.87], [4.56, 4.56, 31.96], [2.65, 3.25, 31.96], [2.65, 7.23, 29.98], [4.57, 5.91, 30.06], [4.61, 4.61, 28.14], [2.64, 3.35, 28.28], [2.63, 6.77, 26.11], [4.64, 5.63, 26.14], [4.56, 9.43, 43.03], [6.47, 8.4, 43.59], [2.65, 1.95, 41.62], [4.56, 0.63, 41.52], [4.56, 9.8, 39.6], [2.65, 8.48, 39.65], [6.48, 7.18, 37.71], [4.56, 0.62, 37.71], [4.56, 9.81, 35.79], [6.48, 8.5, 35.79], [2.65, 1.94, 33.87], [4.56, 0.62, 33.87], [4.56, 9.81, 31.96], [2.65, 8.5, 31.96], [2.64, 1.9, 30.1], [4.54, 0.56, 30.0], [4.54, 9.72, 28.04], [2.65, 8.39, 27.93], [2.69, 1.69, 26.82], [4.57, 0.65, 26.14]], "largest_force_eV_per_A": 0.05}, "notes_on_the_results": {"warnings": ["Ba₂TiO₄'s bare levels, and so the dipole, are those of its partly filled plane, and may be far from a real surface's. So may the line-up, where the crystals hardly bond.", "Alone, the slab of Ba₂TiO₄ has rearranged, moving an atom of Ba by 1.3 Å. Its bare levels are that slab's, and the work is measured against it."]}, "run_times": ["structure search with the learned potential PET-MAD and D3 (164 atoms): 341 s on 16 vCPUs (AMD EPYC).", "r²SCAN+rVV10 potentials and edges of a bulk crystal in our DFT code, 2 runs (2 to 28 atoms): 4 to 15 s each on 16 vCPUs (AMD EPYC).", "HSE06 band edges of a bulk crystal in our DFT code (28 atoms): 9 s on 60 vCPUs (AMD EPYC).", "HSE06 band edges of a bulk crystal in our DFT code (2 atoms): 9 s on 16 vCPUs (Intel Xeon).", "r²SCAN+rVV10 relaxation of a slab in our DFT code, 3 runs (80 to 164 atoms): 25 to 500 s each on 16 vCPUs (AMD EPYC, Intel Xeon).", "r²SCAN+rVV10 single point of a slab in our DFT code, 3 runs (80 to 164 atoms): 51 to 302 s each on 16 vCPUs (AMD EPYC)."]}